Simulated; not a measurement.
{"formula": "Ta3Mo2B6", "space_group": "Cmmm", "property": "plasma frequency and Fermi velocity", "method": {"name": "r²SCAN", "program": "The DFT code and BoltzTraP2 26.3.1", "known_error": "In our tests on 28 metals, its plasma frequencies missed the measured ones by 13% in the median and were mostly too high, most of all in the magnets Fe and FeSn, at 1.7 and 2.6 times the measured."}, "notes": ["BoltzTraP2 interpolated the bands from 2334 irreducible k-points. The sums over the Fermi surface are at 300 K, without spin–orbit coupling. The plasma frequency is Drude's, unscreened. All electrons are taken to have one mean free path λ, which isn't calculated. Correlations that make electrons heavier are left out."], "structure": {"cell": {"a": 3.114, "b": 22.539, "c": 3.23}, "sites": [["Ta", "2a", 0, 0, 0], ["Ta", "4j", 0, 0.1937, 0.5], ["Mo", "4i", 0, 0.3855, 0], ["B", "4i", 0, 0.2726, 0], ["B", "4j", 0, 0.0824, 0.5], ["B", "4j", 0, 0.4601, 0.5]], "relaxed_in": "r²SCAN", "starting_structure": "a guess, made by putting other elements into another crystal's structure, and relaxing or resizing it with learned potentials"}, "values": {"plasma_frequency_eV": 5.19, "rms_fermi_velocity_1e5_m_per_s": 5.41, "resistivity_times_mean_free_path_1e-16_ohm_m2": 11.0, "lowest_plasma_frequency_eV": 4.29, "highest_plasma_frequency_eV": 5.76, "resistivity_times_mean_free_path_along_best_axis_1e-16_ohm_m2": 9.48, "resistivity_times_mean_free_path_along_worst_axis_1e-16_ohm_m2": 15.9}, "ground_state": {"method": "r²SCAN", "program": "dft", "energy_above_hull_meV_per_atom": 8, "magnetic_order": "none"}, "notes_on_the_results": {"notes": ["The plasma frequency is 5.76 eV along c, 5.39 along a and 4.29 along b, with a root mean square of 5.19. On their own k-mesh, these sums have 0.36 states per eV and atom at the Fermi level.", "The resistivity times λ is 9.48 × 10⁻¹⁶ Ω m² along a, 9.54 along c and 15.9 along b, with a harmonic mean of 11.0."]}, "run_times": {"this_property": ["r²SCAN single point with band energies, 8 runs (11 atoms, 560 k-points): from 8 s (bands at 128 k-points) to 18 s (bands at 1,167 k-points) on 16 vCPUs (AMD EPYC), summing to 95 s.", "BoltzTraP2, band interpolation and Boltzmann transport, 4 runs (11 atoms, 7 bands): from 8 s (128 irreducible k-points) to 48 s (2,334 irreducible k-points) on 4 vCPUs (AMD EPYC), summing to 77 s.", "Together these used 30 vCPU-minutes."]}}